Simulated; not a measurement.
{"material": "P-3m1 Co₂AlSi₂(01-11) on F-43m LiAlSi(100)", "family": "metals on semiconductors and insulators", "design": {"substrate": "LiAlSi", "film": "Co2AlSi2", "fit": 1}, "method": "One abrupt interface between two stoichiometric slabs in vacuum, at 0 K, with the film strained to the substrate. Indices are on the axes of each space group's standard setting. Each crystal was relaxed beforehand in r²SCAN+rVV10 in VASP. The learned potential PET-MAD ranked its faces and endings, and with D3 chose the arrangement, and but for magnetic metals and some other magnets set the film's thinning and inner displacements and each slab's far face, which DFT holds as they are. r²SCAN+rVV10 in our DFT code (PAW, 480 eV, dipole correction) relaxed up to 6 Å on each side of the interface, and the same atoms of each slab alone, for up to three pairs of endings. The values are those of the pair with the highest work of separation less the cost of its two cuts, which is the potential's less what the bare slabs gain in DFT. Band edges are those of the unstrained bulk crystals in HSE06, plus any spin–orbit shift from r²SCAN in VASP, lined up by the atoms' potentials in each slab's middle, and followed to the interface along any field there.", "check_against_measurements": {"summary": "The barriers were compared with published measurements on 249 pairs, whatever face was measured and with a pair's two barriers related by its measured gap, and were 0.45 eV off for electrons and 0.53 for holes (root mean square), with the largest misses on wide gaps. Their differences between two substrates under one metal beat predicting none, though for electrons only narrowly without the gaps of over 5 eV, but those between two metals on one substrate didn't: they were 0.44 eV off against 0.38, though 70% of those measured at 0.2 eV or more had the right sign. The works were compared with those of 62 pairs, mostly from liquid drops on ceramics or glass and then raised by 28% (the median by which the solid metals' calculated surface energies exceed their liquids' measured surface tensions), and were 0.76 J/m² too high on average, most of all on nitrides, SiC and diamond, and their differences were worse than predicting none (1.04 against 0.54 J/m²). The dipole is unchecked. Where two metals' barriers were calculated to differ by 0.65 eV or more, the measured difference was typically a third of that, so a ranking of metals is the calculation's, and may not hold in real contacts. The 25 electron barriers that were calculated at 0.6 eV or less, with 1.5 eV or more for holes, were 0.5 eV too low on average. About a fifth of the library was added after this comparison: most of its magnets, ordered alloys and semimetals, every crystal of over 24 atoms, and those with Pr, Nd or a noble gas. Eleven electron barriers with those metals, seven of them Cr's, were then 0.77 eV off, or 0.43 without Cr on BN, which was 2.2 eV too low. Three more were stopped unfinished.", "properties": {"electron barrier": {"bar": "missed, with an error in a change of substrate of 0.63 eV, against a bar of 0.40 and 1.31 for predicting no change", "least_change_taken_as_resolved": "0.65 eV"}, "hole barrier": {"bar": "missed, with an error in a change of substrate of 0.80 eV, against a bar of 0.40 and 1.71 for predicting no change", "least_change_taken_as_resolved": "0.8 eV"}}, "failed": {"a barrier's change between two metals on one substrate": "an error of 0.44 eV, against a bar of 0.40 and 0.38 for predicting no change", "work of separation": "an error in a change of 1.04 J/m², against a bar of 0.45 and 0.54 for predicting no change"}}, "known_limit": "Against measurements of liquid metals on crystals with a gap, this method's works of separation did worse than predicting no change. They are those of ideal, clean faces, and can be many times the measured ones, above all on diamond, SiC and nitrides. Our DFT code often warns that a k-mesh, which is shifted off Γ, lacks the crystal's symmetry. For 107 bulk crystals with that warning, the HSE06 gaps were within 0.1 eV of VASP's. Its effect on the slabs is untested.", "warnings": ["Nothing tests how far the two crystals would react in time, or whether this interface could be grown. Other faces, endings or oxygen contents can give very different values."], "caution": "Some of these results are doubtful; see the notes after them.", "substrate": {"formula": "LiAlSi", "space_group": "F-43m", "lattice_lengths_A": [5.909, 5.909, 5.909], "face": "(100)", "cells_in_the_ending": 2, "outer_planes_before_relaxing": "Si, Li₂Al₂ at 1.5 Å, Si₂ at 3.0 Å", "on_the_relaxed_bare_face": "each element's outermost atom lies at a depth of 0.0 Å for Si, 1.2 Å for Li and 1.9 Å for Al", "hse06_gap_eV": 0.46, "r2scan_rvv10_gap_without_spin_orbit_coupling_eV": 0.27, "spin_orbit_coupling_included": false, "bare_ionisation_energy_eV": 5.01, "bare_electron_affinity_eV": 4.54}, "film": {"formula": "Co2AlSi2", "space_group": "P-3m1", "lattice_lengths_A": [3.884, 3.884, 4.58], "face": "(01-11)", "cells_in_the_ending": 1, "outer_planes_before_relaxing": "Si, Co at 0.4 Å, Al at 0.9 Å, Co at 1.3 Å", "on_the_relaxed_bare_face": "each element's outermost atom lies at a depth of 0.0 Å for Si, 0.2 Å for Co and 0.3 Å for Al", "note": "The lattice lengths are the unstrained crystal's, and the bare levels the strained film's.", "bare_work_function_eV": 4.82}, "fit": "3 cells of Co₂AlSi₂(01-11) on 4 of LiAlSi(100), with [1-101] along [01-1], in 69.8 Å² and 171 atoms; the film is strained by +4.0% and +1.4% in the plane and −2.0% along its normal", "values": {"electron_barrier_eV": 0.28, "hole_barrier_eV": 0.18, "work_of_separation_J_per_m2": 2.46, "shortest_distance_across_A": 2.25, "interface_dipole_eV": -0.01}, "standard_errors": {"work_of_separation_J_per_m2": 0.04, "electron_barrier_eV": 0.23, "hole_barrier_eV": 0.23, "interface_dipole_eV": 0.66, "shortest_distance_across_A": 0.02}, "definitions": {"electron_barrier_eV": "The substrate's conduction edge less the Fermi level.", "hole_barrier_eV": "The Fermi level less the substrate's valence edge.", "work_of_separation_J_per_m2": "The energy to part the interface into two relaxed slabs, with the film still strained.", "shortest_distance_across_A": "The shortest distance between an atom of the substrate and one of the film.", "interface_dipole_eV": "How far joining raises the film's levels against the substrate's, from where a common vacuum level puts them.", "standard_errors": "Rough allowances for tied endings, a field in a slab, charge in r²SCAN's bands or a semimetal's gap on the k-mesh. They aren't statistical, and leave out the method's own error."}, "search": ["the learned potential PET-MAD, with D3's dispersion, relaxed 30 placings of 2 pairs of endings, and has a work of separation of 2.64 J/m² for this one", "LiAlSi(100) is made neutral by a partly filled outer plane, and ends, before relaxing and in 2 cells of its face, in Si, Li₂Al₂ at 1.5 Å, Si₂ at 3.0 Å", "Co₂AlSi₂ ends, before relaxing and in one cell of its face, in Si, Co at 0.4 Å, Al at 0.9 Å, Co at 1.3 Å"], "other_endings": ["in the same DFT with LiAlSi ending in LiAl, Si₂ at 1.5 Å, Li₂Al₂ at 3.0 Å, which ranks 0.02 J/m² behind: electron barrier 0.05 eV, hole barrier 0.41 eV, dipole +1.25 eV and work of separation 2.38 J/m², with a bare ionisation energy of 3.98 eV for LiAlSi and Co–Si nearest across (its joined cell's furthest atom, of Li, moved 2.47 Å; less sure, for a field in a slab, states deep in a bare slab's gap, a rearranged joined cell and a rearranged bare slab)", "another pair of endings ties with the first, in this ranking or in the potential's alone, so its values could have come first"], "bonding": "shortest distance across 2.25 Å (Co–Si, the film's atom first); contacts within 1.17 times their covalent radii and 0.7 Å of both atoms' shortest: Co–Si 5.7 per nm² at 2.25–2.53 Å, Al–Si 2.9 per nm² at 2.45–2.46 Å, Co–Al 2.9 per nm² at 2.50–2.68 Å, Si–Li 4.3 per nm² at 2.59–2.76 Å, Si–Al 2.9 per nm² at 2.67–2.69 Å, Co–Li 2.9 per nm² at 2.70 Å, Al–Al 1.4 per nm² at 2.78 Å, Al–Li 1.4 per nm² at 2.81 Å", "structure": {"cell_A": [[0.0, 8.356, 0.0], [-8.356, 0.0, 0.0], [0.0, 0.0, 50.4]], "symbols": "Si Li Al Li Al Si Si Li Al Li Al Si Si Li Al Li Al Si Si Li Al Li Al Si Si Li Al Li Al Si Si Li Al Li Al Si Si Li Al Li Al Si Si Li Al Li Al Si Si Li Al Li Al Si Si Li Al Li Al Si Si Li Al Li Al Si Si Li Al Li Al Si Si Li Al Li Al Si Si Li Al Li Al Si Si Li Al Li Al Si Si Li Al Li Al Si Si Co Al Co Si Si Co Al Co Si Si Co Al Co Si Si Co Al Co Si Si Co Al Co Si Si Co Al Co Si Si Co Al Co Si Si Co Al Co Si Si Co Al Co Si Si Co Al Co Si Si Co Al Co Si Si Co Al Co Si Si Co Al Co Si Si Co Al Co Si Si Co Al Co Si", "substrate_atoms": 96, "positions_from_the_learned_potential_A": [[-0.01, 6.27, 7.05], [-6.53, 2.09, 8.35], [-0.0, 4.77, 8.89], [-1.83, 2.09, 8.33], [-4.18, 3.58, 8.89], [-2.09, 4.18, 10.17], [-6.27, 4.18, 10.17], [-0.0, 0.03, 11.68], [-2.09, 2.09, 11.62], [-0.0, 4.15, 11.68], [-6.27, 2.09, 11.62], [-8.36, 6.27, 13.13], [-8.36, 2.09, 13.13], [-2.09, 6.27, 14.6], [-8.36, 4.18, 14.6], [-2.09, 2.09, 14.6], [-4.18, 4.18, 14.6], [-2.09, 4.18, 16.08], [-6.27, 4.18, 16.08], [-4.18, 4.18, 17.56], [-2.09, 2.09, 17.56], [0.0, 4.18, 17.56], [-6.27, 2.09, 17.56], [0.0, 6.27, 19.03], [-8.36, 2.09, 19.03], [-6.27, 2.09, 20.51], [-0.0, 4.18, 20.51], [-2.09, 2.09, 20.51], [-0.0, 0.0, 20.51], [-2.09, 4.18, 21.99], [-6.27, 4.18, 21.99], [-4.18, 4.18, 23.47], [-2.09, 2.09, 23.47], [0.0, 4.18, 23.47], [-2.09, 6.27, 23.47], [-0.0, 6.27, 24.94], [-0.0, 2.09, 24.94], [-2.09, 6.25, 26.35], [-8.36, 4.14, 26.44], [-2.09, 2.12, 26.37], [-8.32, 8.35, 26.43], [-2.12, 4.17, 27.89], [-6.27, 4.18, 27.93], [-0.04, 0.01, 29.52], [-2.16, 2.01, 29.26], [-0.03, 4.59, 29.22], [-6.32, 2.01, 29.43], [-0.15, 2.5, 30.55], [-4.19, 2.09, 7.05], [-2.35, 6.26, 8.35], [-4.18, 0.59, 8.89], [-6.01, 6.26, 8.33], [-0.0, 7.76, 8.89], [-6.27, 8.36, 10.17], [-2.09, 0.0, 10.17], [-4.18, 4.21, 11.68], [-6.27, 6.27, 11.62], [-4.18, 8.33, 11.68], [-2.09, 6.26, 11.62], [-4.18, 2.09, 13.13], [-4.18, 6.27, 13.13], [-6.27, 2.09, 14.6], [-4.18, 8.36, 14.6], [-6.27, 6.27, 14.6], [-8.36, 8.36, 14.6], [-6.27, 0.0, 16.08], [-2.09, 8.36, 16.08], [-8.36, 8.36, 17.56], [-6.27, 6.27, 17.56], [-4.18, 0.0, 17.56], [-2.09, 6.27, 17.56], [-4.18, 2.09, 19.03], [-4.18, 6.27, 19.03], [-2.09, 6.27, 20.51], [-4.18, 0.0, 20.51], [-6.27, 6.27, 20.51], [-4.18, 4.18, 20.51], [-6.27, 8.36, 21.99], [-2.09, 0.0, 21.99], [0.0, 0.0, 23.47], [-6.27, 6.27, 23.47], [-4.18, 0.0, 23.47], [-6.27, 2.09, 23.47], [-4.18, 2.09, 24.94], [-4.18, 6.27, 24.94], [-6.26, 2.09, 26.46], [-4.21, 8.35, 26.43], [-6.28, 6.26, 26.47], [-4.2, 4.2, 26.44], [-6.25, 8.33, 27.94], [-2.09, 0.03, 27.75], [-4.26, 3.7, 29.35], [-6.28, 6.29, 29.54], [-4.12, 8.33, 29.8], [-2.04, 6.36, 29.11], [-3.9, 5.78, 30.57], [-0.53, 0.3, 43.35], [-8.32, 6.42, 43.08], [-2.36, 6.82, 42.97], [-1.85, 4.54, 42.35], [-6.96, 7.79, 41.99], [-0.53, 5.86, 40.96], [-2.89, 6.28, 40.55], [-2.41, 3.98, 40.15], [-7.52, 7.22, 39.7], [-1.53, 7.64, 39.35], [-3.41, 5.76, 38.31], [-0.21, 0.6, 37.93], [-8.09, 6.65, 37.5], [-2.04, 7.12, 37.07], [-1.63, 4.75, 36.69], [-0.72, 0.09, 35.67], [-0.3, 6.07, 35.27], [-2.62, 6.56, 34.86], [-2.15, 4.23, 34.43], [-7.3, 7.42, 34.02], [-0.84, 5.54, 33.01], [-3.23, 5.98, 32.7], [-5.62, 6.52, 32.17], [-7.92, 6.71, 31.54], [-1.82, 7.36, 31.48], [-6.1, 5.87, 43.35], [-5.54, 3.63, 43.08], [-7.93, 4.03, 42.97], [-7.42, 1.75, 42.35], [-4.17, 5.0, 41.99], [-6.1, 3.08, 40.96], [-0.11, 3.49, 40.55], [-7.98, 1.19, 40.15], [-4.73, 4.44, 39.7], [-7.1, 4.86, 39.35], [-0.63, 2.98, 38.31], [-5.78, 6.18, 37.93], [-5.31, 3.86, 37.5], [-7.62, 4.34, 37.07], [-7.2, 1.96, 36.69], [-6.29, 5.66, 35.68], [-5.89, 3.28, 35.3], [-8.2, 3.74, 34.86], [-7.73, 1.41, 34.42], [-4.53, 4.65, 34.08], [-6.34, 2.75, 33.08], [-0.45, 3.13, 32.68], [-2.72, 3.66, 32.1], [-5.03, 4.16, 31.88], [-7.31, 4.53, 31.6], [-3.31, 3.08, 43.35], [-2.75, 0.85, 43.08], [-5.14, 1.25, 42.97], [-4.63, 7.32, 42.35], [-1.39, 2.22, 41.99], [-3.31, 0.29, 40.96], [-5.68, 0.71, 40.55], [-5.2, 6.76, 40.15], [-1.95, 1.65, 39.7], [-4.32, 2.07, 39.35], [-6.2, 0.19, 38.31], [-3.0, 3.39, 37.93], [-2.52, 1.08, 37.5], [-4.83, 1.55, 37.07], [-4.42, 7.53, 36.69], [-3.5, 2.88, 35.67], [-3.1, 0.51, 35.28], [-5.41, 0.97, 34.87], [-4.96, 7.02, 34.44], [-1.76, 1.83, 34.02], [-3.62, 0.05, 33.0], [-5.92, 0.46, 32.68], [-8.28, 0.69, 32.21], [-2.23, 1.33, 31.66], [-4.58, 1.94, 31.4]], "relaxed_positions_A": [[-0.01, 6.27, 7.05], [-6.53, 2.09, 8.35], [-0.0, 4.77, 8.89], [-1.83, 2.09, 8.33], [-4.18, 3.58, 8.89], [-2.09, 4.18, 10.17], [-6.27, 4.18, 10.17], [-0.0, 0.03, 11.68], [-2.09, 2.09, 11.62], [-0.0, 4.15, 11.68], [-6.27, 2.09, 11.62], [-8.36, 6.27, 13.13], [-8.36, 2.09, 13.13], [-2.09, 6.27, 14.6], [-8.36, 4.18, 14.6], [-2.09, 2.09, 14.6], [-4.18, 4.18, 14.6], [-2.09, 4.18, 16.08], [-6.27, 4.18, 16.08], [-4.18, 4.18, 17.56], [-2.09, 2.09, 17.56], [0.0, 4.18, 17.56], [-6.27, 2.09, 17.56], [0.0, 6.27, 19.03], [-8.36, 2.09, 19.03], [-6.27, 2.09, 20.51], [0.0, 4.18, 20.51], [-2.09, 2.09, 20.51], [0.0, 0.0, 20.51], [-2.09, 4.18, 21.99], [-6.27, 4.18, 21.99], [-4.18, 4.18, 23.47], [-2.09, 2.09, 23.47], [0.0, 4.18, 23.47], [-2.09, 6.27, 23.47], [0.0, 6.27, 24.94], [0.0, 2.09, 24.94], [-2.1, 6.24, 26.35], [-8.32, 4.14, 26.44], [-2.08, 2.1, 26.37], [-8.32, 8.36, 26.44], [-2.12, 4.15, 27.92], [-6.27, 4.18, 27.98], [-0.05, -0.02, 29.59], [-2.17, 1.99, 29.32], [-0.01, 4.6, 29.3], [-6.32, 2.02, 29.52], [-0.18, 2.5, 30.63], [-4.19, 2.09, 7.05], [-2.35, 6.26, 8.35], [-4.18, 0.59, 8.89], [-6.01, 6.26, 8.33], [-0.0, 7.76, 8.89], [-6.27, 8.36, 10.17], [-2.09, 0.0, 10.17], [-4.18, 4.21, 11.68], [-6.27, 6.27, 11.62], [-4.18, 8.33, 11.68], [-2.09, 6.26, 11.62], [-4.18, 2.09, 13.13], [-4.18, 6.27, 13.13], [-6.27, 2.09, 14.6], [-4.18, 8.36, 14.6], [-6.27, 6.27, 14.6], [-8.36, 8.36, 14.6], [-6.27, 0.0, 16.08], [-2.09, 8.36, 16.08], [-8.36, 8.36, 17.56], [-6.27, 6.27, 17.56], [-4.18, 0.0, 17.56], [-2.09, 6.27, 17.56], [-4.18, 2.09, 19.03], [-4.18, 6.27, 19.03], [-2.09, 6.27, 20.51], [-4.18, 0.0, 20.51], [-6.27, 6.27, 20.51], [-4.18, 4.18, 20.51], [-6.27, 8.36, 21.99], [-2.09, 0.0, 21.99], [0.0, 0.0, 23.47], [-6.27, 6.27, 23.47], [-4.18, 0.0, 23.47], [-6.27, 2.09, 23.47], [-4.18, 2.09, 24.94], [-4.18, 6.27, 24.94], [-6.26, 2.08, 26.48], [-4.23, 8.35, 26.43], [-6.27, 6.27, 26.48], [-4.22, 4.21, 26.43], [-6.26, 8.33, 28.0], [-2.11, 0.02, 27.79], [-4.27, 3.7, 29.4], [-6.22, 6.29, 29.6], [-4.13, 8.31, 29.83], [-2.08, 6.35, 29.15], [-3.86, 5.77, 30.68], [-0.46, 0.28, 43.48], [-8.26, 6.41, 43.22], [-2.29, 6.8, 43.11], [-1.78, 4.53, 42.49], [-6.89, 7.78, 42.13], [-0.46, 5.85, 41.09], [-2.83, 6.27, 40.69], [-2.35, 3.96, 40.29], [-7.45, 7.21, 39.84], [-1.47, 7.63, 39.48], [-3.34, 5.75, 38.45], [-0.14, 0.59, 38.06], [-8.02, 6.64, 37.64], [-1.98, 7.11, 37.21], [-1.56, 4.73, 36.82], [-0.64, 0.09, 35.8], [-0.22, 6.08, 35.39], [-2.55, 6.55, 34.99], [-2.08, 4.22, 34.53], [-7.22, 7.43, 34.14], [-0.78, 5.55, 33.15], [-3.17, 5.98, 32.81], [-5.55, 6.5, 32.3], [-7.85, 6.71, 31.68], [-1.75, 7.34, 31.6], [-6.03, 5.85, 43.48], [-5.47, 3.62, 43.22], [-7.86, 4.02, 43.11], [-7.35, 1.74, 42.49], [-4.11, 4.99, 42.13], [-6.03, 3.06, 41.09], [-0.04, 3.48, 40.69], [-7.92, 1.18, 40.29], [-4.67, 4.43, 39.84], [-7.04, 4.84, 39.48], [-0.56, 2.96, 38.45], [-5.72, 6.16, 38.06], [-5.24, 3.85, 37.64], [-7.55, 4.32, 37.21], [-7.13, 1.95, 36.82], [-6.21, 5.66, 35.8], [-5.81, 3.28, 35.43], [-8.12, 3.74, 34.98], [-7.64, 1.41, 34.53], [-4.46, 4.63, 34.19], [-6.26, 2.74, 33.2], [-0.39, 3.14, 32.79], [-2.66, 3.65, 32.21], [-4.97, 4.15, 31.97], [-7.24, 4.52, 31.73], [-3.25, 3.07, 43.48], [-2.69, 0.83, 43.22], [-5.08, 1.23, 43.11], [-4.56, 7.31, 42.49], [-1.32, 2.2, 42.13], [-3.25, 0.28, 41.09], [-5.61, 0.7, 40.69], [-5.13, 6.75, 40.29], [-1.88, 1.64, 39.84], [-4.25, 2.06, 39.48], [-6.13, 0.18, 38.45], [-2.93, 3.38, 38.06], [-2.45, 1.07, 37.64], [-4.76, 1.54, 37.21], [-4.35, 7.52, 36.82], [-3.42, 2.88, 35.8], [-3.02, 0.51, 35.39], [-5.33, 0.96, 35.0], [-4.89, 7.02, 34.56], [-1.66, 1.82, 34.14], [-3.52, 0.04, 33.13], [-5.82, 0.45, 32.79], [-8.17, 0.72, 32.29], [-2.13, 1.32, 31.73], [-4.5, 1.91, 31.49]], "largest_force_eV_per_A": 0.073}, "notes_on_the_results": {"warnings": ["LiAlSi's bare levels, and so the dipole, are those of its partly filled plane, and may be far from a real surface's. So may the line-up, where the crystals hardly bond.", "The Fermi level has reached r²SCAN's own valence band, whose carriers hold it back, so the barriers are less sure. The edges are read just behind the relaxed atoms."]}, "run_times": ["structure search with the learned potential PET-MAD and D3 (171 atoms): 608 s on 16 vCPUs (AMD EPYC).", "r²SCAN+rVV10 potentials and edges of a bulk crystal in our DFT code (3 atoms): 9 s on 16 vCPUs (Intel Xeon).", "HSE06 band edges of a bulk crystal in our DFT code (3 atoms): 5 s on 16 vCPUs (AMD EPYC).", "r²SCAN+rVV10 relaxation of a slab in our DFT code, 5 runs (75 to 171 atoms): 67 to 366 s each on 16 vCPUs (AMD EPYC, Intel Xeon).", "r²SCAN+rVV10 single point of a slab in our DFT code, 5 runs (75 to 171 atoms): 52 to 364 s each on 16 vCPUs (AMD EPYC, Intel Xeon)."]}